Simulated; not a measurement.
{"series": "Zn at the Σ3 (111)[1-10] symmetric tilt boundary of fcc metals", "what_changes": "the host", "about": "These values are gathered from the members' own records, and the series may have further members that aren't given here. A pair of members is compared in the methods that have both. The methods disagree on it if two put it in opposite orders, each by more than any stated margin, and it's otherwise too close to tell if one is within that margin. Signs are counted likewise. A percentage is null where the mean size is within the margin. Agreement between methods doesn't show that they're right.", "quantities": [{"quantity": "segregation energy, in eV: the guest's lowest form at the boundary less its lowest in the bulk, so negative where it's bound", "methods_and_checks": ["r²SCAN relaxations, from a learned potential's search, with the other methods as single points on those structures, scaled to their own lattices. They're at 0 K, with one guest in a small periodic cell. In our tests on 14 cases in metals, twice the area moved the lowest segregation energy by 0.04 eV on average (6% of the mean size, and at most 0.20 eV), and the change in the work of separation by 0.05 eV on average (5% of the mean size, and at most 0.39 eV). Harder searches on other potentials found a form over 0.05 eV lower, in the bulk or at the boundary, in none of 40 random cases, and on the faces in 1 of 40. This sort missed its lab check, of segregation energies in metals. Differences between guests' enthalpies in one metal were off by 0.43 eV, or 139% of their measured size. The median of three of our higher-energy boundaries stood for a polycrystal. Ours is the lowest site's energy at 0 K, while a measurement is made hot, and averages over many sites."], "members": [{"member": "Cu", "r²SCAN": 0.0, "PBEsol": -0.01, "RPBE": 0.0}, {"member": "Rh", "r²SCAN": -0.1, "PBEsol": -0.11, "RPBE": -0.09}, {"member": "Ir", "r²SCAN": -0.2, "PBEsol": -0.21, "RPBE": -0.19}], "agreement": {"margin": 0.05, "all methods": {"on_each_member's_sign": {"agree": 2, "disagree": 0, "too_close_to_tell": 1}, "on_each_pair's_order": {"agree": 3, "disagree": 0}}, "PBEsol against r²SCAN": {"on_each_member's_sign": {"agree": 2, "disagree": 0, "too_close_to_tell": 1}, "on_each_pair's_order": {"agree": 3, "disagree": 0}, "mean_difference": -0.01, "mean_absolute_difference_as_percent_of_the_mean_size": 10.0, "mean_absolute_difference_in_changes_between_members_as_percent_of_their_mean_size": 0.0}, "RPBE against r²SCAN": {"on_each_member's_sign": {"agree": 2, "disagree": 0, "too_close_to_tell": 1}, "on_each_pair's_order": {"agree": 3, "disagree": 0}, "mean_difference": 0.00667, "mean_absolute_difference_as_percent_of_the_mean_size": 6.7, "mean_absolute_difference_in_changes_between_members_as_percent_of_their_mean_size": 5.0}}}, {"quantity": "change in the ideal work of separation, in eV for each guest, when the boundary is parted into two free faces, with the guest in its lowest form on or just under either face", "methods_and_checks": ["r²SCAN relaxations, from a learned potential's search, with the other methods as single points on those structures, scaled to their own lattices. They're at 0 K, with one guest in a small periodic cell. In our tests on 14 cases in metals, twice the area moved the lowest segregation energy by 0.04 eV on average (6% of the mean size, and at most 0.20 eV), and the change in the work of separation by 0.05 eV on average (5% of the mean size, and at most 0.39 eV). Harder searches on other potentials found a form over 0.05 eV lower, in the bulk or at the boundary, in none of 40 random cases, and on the faces in 1 of 40. This sort passed its lab check, of the sign of a guest's effect on cohesion in metals. Most of those measurements are loose, and the size of the change is unchecked."], "members": [{"member": "Cu", "r²SCAN": -0.25, "PBEsol": -0.25, "RPBE": -0.21}, {"member": "Rh", "note": "In r²SCAN, on the faces, the cell without the guest is magnetic, which may be an artefact.", "r²SCAN": -0.44, "PBEsol": -0.49, "RPBE": -0.43}, {"member": "Ir", "r²SCAN": -0.42, "PBEsol": -0.49, "RPBE": -0.46}], "agreement": {"margin": 0.05, "all methods": {"on_each_member's_sign": {"agree": 3, "disagree": 0}, "on_each_pair's_order": {"agree": 2, "disagree": 0, "too_close_to_tell": 1}}, "PBEsol against r²SCAN": {"on_each_member's_sign": {"agree": 3, "disagree": 0}, "on_each_pair's_order": {"agree": 2, "disagree": 0, "too_close_to_tell": 1}, "mean_difference": -0.04, "mean_absolute_difference_as_percent_of_the_mean_size": 10.8, "mean_absolute_difference_in_changes_between_members_as_percent_of_their_mean_size": 36.8}, "RPBE against r²SCAN": {"on_each_member's_sign": {"agree": 3, "disagree": 0}, "on_each_pair's_order": {"agree": 2, "disagree": 0, "too_close_to_tell": 1}, "mean_difference": 0.00333, "mean_absolute_difference_as_percent_of_the_mean_size": 8.1, "mean_absolute_difference_in_changes_between_members_as_percent_of_their_mean_size": 42.1}}}]}